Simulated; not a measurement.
{"formula": "Ba6Cu2Zn", "space_group": "Immm", "property": "magnetic ground state among collinear orders", "method": {"name": "r²SCAN", "program": "dft", "known_error": "On metals with no moment on V to Ni or in an f shell in our tests, it told rightly whether a magnet has a net moment or is an antiferromagnet in 4 of 7, gave moments to 7 of 18 that have no magnetic order, and made weak magnets' moments several times too large. Its competing phases and elements may have used any of our builds. Put on one zero, their energies agreed within 0.13 meV per atom in nine of ten, but about one magnetic run in fifty ended in another state."}, "notes": ["The moments are spins alone, and a site's is that within a sphere whose radius is about 0.4 of its atom's shortest bond.", "A label such as Ba1 counts that element's sites, in the structure's order.", "r²SCAN can give a metal moments that are too large, or that the real one lacks, and can choose the wrong order."], "caution": "Some of these results are doubtful; see the notes after them.", "structure": {"cell": {"a": 11.71, "b": 10.848, "c": 11.711}, "sites": [["Ba", "8l", 0, 0.18, 0.1647], ["Ba", "8m", 0.3242, 0, 0.2452], ["Ba", "8n", 0.3317, 0.2738, 0], ["Cu", "4e", 0.1725, 0, 0], ["Cu", "4i", 0, 0, 0.3969], ["Zn", "2b", 0, 0.5, 0.5], ["Zn", "2d", 0.5, 0, 0.5]], "relaxed_in": "r²SCAN", "starting_structure": "a guess, made by putting other elements into a known structure and scaling its cell"}, "values": {"magnetic_order": "ferrimagnetic", "kind_of_order_is_decided_in_this_method": true, "net_moment_μB_per_formula_unit": 0.06, "magnetisation_T": 0.002, "site_moments_μB": {"Ba1": -0.04, "Ba2": 0.05, "Cu1": -0.09, "Zn1": 0.07, "Zn2": 0.15}, "spin_polarisation_at_fermi_level_percent": -27, "list_of_orders": [{"order": "parallel spins on Zn2 with Cu1 opposed", "energy_meV_per_magnetic_atom": 0}, {"order": "parallel spins on Zn2 with Zn1 and the smaller Zn2 opposed (0.2 μB on only half of the Zn)", "energy_meV_per_magnetic_atom": 31}, {"order": "no moments", "energy_meV_per_magnetic_atom": 69}]}, "ground_state": {"method": "r²SCAN", "program": "dft", "energy_above_hull_meV_per_atom": 63}, "notes_on_the_results": {"notes": ["By their coarse meshes of k-points, the list's energies can be several meV off.", "The polarisation is averaged over about 0.1 eV, and is negative since it favours the minority spin.", "Spins are parallel out to 4.04 Å, and opposed in all of the Cu1–Zn2 pairs at 5.79 Å and in all at 7.00 Å.", "This is the lowest state found from seven collinear starts. The list's distances and energies, per magnetic atom, are from rougher runs with fewer k-points, on the structure relaxed from parallel spins. With the two compared states relaxed and with the full k-points, the best other state whose large spins aren't parallel lies 64 meV per magnetic atom higher. The atoms that count as magnetic here are half of the Cu and half of the Zn."]}}